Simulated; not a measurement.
{"property": "energy of slip along a plane", "host": "CoAl", "host_structure": "B2", "slip": "slip by [0 0 1] on (1 1 0)", "condition": "−2% of biaxial strain", "series": ["The slip by [0 0 1] on (1 1 0) in B2 CoAl, by biaxial strain"], "definition": "It's the generalised stacking-fault energy: the excess over the perfect crystal, for each unit of area, as the crystal above a plane slips on that below. Its highest value is the unstable fault energy, and isn't a dislocation's Peierls barrier. On the straight path the atoms and the cell relax only along the normal. Its second half mirrors its first. On the free path they also relax sideways, at right angles to the vector. No atom relaxes along the vector, and the plane keeps its smallest cell, so a lower route may exist. The strain lies in the fault's plane, and the crystal is free along the normal.", "method": "r²SCAN, with plane waves and PAW, in a leaning periodic cell of 22 atoms with no vacuum, and one slip plane in its 22 Å. The learned potential PET-MAD mapped 121 shifts, up to 1.0 Å to either side of the straight path, in the unstrained neutral crystal. Its lowest route gave the free path's starts. The plane waves faded out smoothly about a cutoff of 510 eV, with Gaussian smearing of 0.2 eV, and energies are taken to zero width. It was relaxed on 12×9×1 (generalised) k-points, and its energy is on 20×14×2 (generalised). r²SCAN gives the perfect crystal a moment of up to 0.16 μB an atom, though it isn't a magnet, so every run was without spin. PBEsol, RPBE and LDA repeated the highest points as single points on r²SCAN's structures, at 390, 390 and 390 eV. The structures were scaled by 1.000 for PBEsol, 1.018 for RPBE and 0.989 for LDA, which brings the pure host to that functional's own volume. There is no spin–orbit coupling, and no vibration or temperature. Neighbours are listed out to 2.98 Å, or to 1.22 times the nearest one's distance if that is more.", "known_errors": "The energy of slip hasn't been checked against measurements. Cells half as long again moved six curves' tops by 0.3% on average. A search on a wider grid, with about four times the points, found no lower unbroken path for any of 20 curves drawn at random. The effect of strain or of carriers hasn't been checked against measurements.", "geometry_r2SCAN": {"vector_in_the_printed_cells_ang": [-2.767, 0.0, 0.0], "its_length_ang": 2.767, "gap_between_the_atomic_planes_ang": 2.016}, "straight_path": {"highest_energy_mJ_per_m2": {"r2SCAN": 2279, "PBEsol": 2018, "RPBE": 1796, "LDA": 2067}, "agreement": "The methods agree on the sign. They span 483, or 24% of their mean size.", "its_share_of_the_vector": 0.5, "steepest_slope_r2SCAN_GPa": 25.86, "curve_r2SCAN": {"share_of_the_vector": [0.1, 0.2, 0.3, 0.4, 0.5], "energy_mJ_per_m2": [294, 957, 1634, 2109, 2279], "restoring_stress_GPa": [19.47, 25.77, 21.47, 11.87, 0.0], "expansion_along_the_normal_ang": [0.04, 0.13, 0.23, 0.3, 0.33], "shortest_distance_across_the_plane_ang": ["Al–Co 2.34", "Al–Co 2.31", "Al–Co 2.33", "Co–Al 2.35", "Al–Co 2.36"]}, "at_the_highest_point_r2SCAN": {"on_the_coarser_mesh_mJ_per_m2": 2282, "nearest_inequivalent_atoms": [{"element": "Co", "height_ang": -3.15, "neighbours_ang": "4 Al at 2.397, 2 Al at 2.411, 2 Al at 2.430, 2 Co at 2.767, 2 Co at 2.791, 2 Co at 2.861", "bader_charge_e": -2.32}, {"element": "Al", "height_ang": -3.1, "neighbours_ang": "4 Co at 2.397, 2 Co at 2.461, 2 Co at 2.466, 2 Al at 2.744, 2 Al at 2.767, 2 Al at 2.834", "bader_charge_e": 2.17}, {"element": "Al", "height_ang": -1.18, "neighbours_ang": "1 Co at 2.359, 4 Co at 2.399, 2 Co at 2.411, 2 Al at 2.744, 2 Al at 2.767", "bader_charge_e": 1.93}, {"element": "Co", "height_ang": -1.07, "neighbours_ang": "1 Al at 2.359, 4 Al at 2.399, 2 Al at 2.461, 2 Co at 2.767, 2 Co at 2.861", "bader_charge_e": -1.84}, {"element": "Co", "height_ang": 1.18, "neighbours_ang": "1 Al at 2.359, 4 Al at 2.399, 2 Al at 2.461, 2 Co at 2.767, 2 Co at 2.861", "bader_charge_e": -1.84}, {"element": "Al", "height_ang": 1.29, "neighbours_ang": "1 Co at 2.359, 4 Co at 2.399, 2 Co at 2.411, 2 Al at 2.744, 2 Al at 2.767", "bader_charge_e": 1.93}], "cell_ang": [[2.767, 0.0, 0.0], [0.0, 3.913, 0.0], [-1.383, -1.957, 22.503]], "atoms_ang": ["Co 0.000 0.000 0.957", "Al 1.383 1.957 0.957", "Co 0.000 1.957 2.970", "Al 1.383 0.000 2.976", "Co 0.000 0.000 4.992", "Al 1.383 1.957 4.984", "Co 0.000 1.957 6.982", "Al 1.383 0.000 7.034", "Co 0.000 0.000 9.069", "Al 1.383 1.957 8.957", "Co 1.383 1.957 11.316", "Al 0.000 0.000 11.429", "Co 1.383 0.000 13.404", "Al 0.000 1.957 13.352", "Co 1.383 1.957 15.394", "Al 0.000 0.000 15.402", "Co 1.383 0.000 17.416", "Al 0.000 1.957 17.409", "Co 1.383 1.957 19.429", "Al 0.000 0.000 19.429", "Co 1.383 0.000 21.444", "Al 0.000 1.957 21.444"]}}, "free_path": "It leapt 1.0 Å sideways between two points, past a ridge that wasn't calculated, so it gives no barrier.", "perfect_crystal_r2SCAN": {"space_group": "Pm-3m (221)", "unstrained_cell_to_which_the_indices_refer": {"a_ang": 2.823, "b_ang": 2.823, "c_ang": 2.823, "alpha": 90.0, "beta": 90.0, "gamma": 90.0}, "bulk_modulus_at_fixed_shape_and_sites_GPa": 198, "stress_xx_yy_zz_GPa_tension_positive": [-9.1, -10.8, 0.0], "atoms": [{"element": "Co", "neighbours_ang": "4 Al at 2.396, 4 Al at 2.445, 2 Co at 2.767, 4 Co at 2.809", "bader_charge_e": -2.17}, {"element": "Al", "neighbours_ang": "4 Co at 2.396, 4 Co at 2.445, 2 Al at 2.767, 4 Al at 2.809", "bader_charge_e": 2.17}]}, "run_times": ["r²SCAN relaxation of the perfect crystal, in the DFT code (2 atoms): 21 s on 8 vCPUs (AMD EPYC).", "a search of paths of slip on the learned potential PET-MAD (14 atoms): 35 s on 16 vCPUs (AMD EPYC).", "r²SCAN single points of the perfect crystal, in the DFT code (22 atoms): 124 s on 8 vCPUs (AMD EPYC).", "r²SCAN relaxations and single points along a slip, in the DFT code, 3 runs (22 atoms): 528 to 3,603 s each on 16 vCPUs (Intel Xeon).", "PBEsol search for the perfect crystal's volume, in the DFT code (2 atoms): 4 s on 8 vCPUs (AMD EPYC).", "PBEsol single points on r²SCAN's structures, in the DFT code (22 atoms): 61 s on 16 vCPUs (Intel Xeon).", "RPBE search for the perfect crystal's volume, in the DFT code (2 atoms): 7 s on 8 vCPUs (AMD EPYC).", "RPBE single points on r²SCAN's structures, in the DFT code (22 atoms): 33 s on 16 vCPUs (AMD EPYC).", "LDA search for the perfect crystal's volume, in the DFT code (2 atoms): 5 s on 8 vCPUs (AMD EPYC).", "LDA single points on r²SCAN's structures, in the DFT code (22 atoms): 37 s on 16 vCPUs (Intel Xeon)."]}